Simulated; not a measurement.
{"material": "P3₁21 GeO₂(10-11) on I-42d SiO₂(100)", "family": "junctions of semiconductors and insulators", "design": {"substrate": "SiO2 I-42d", "film": "GeO2 P3_121", "fit": 1}, "method": "One abrupt interface between two stoichiometric slabs in vacuum, at 0 K, with the film strained to the substrate. Indices are on the axes of each space group's standard setting. Each crystal was relaxed beforehand in r²SCAN+rVV10 in VASP. The learned potential PET-MAD ranked its faces and endings, and with D3 chose the arrangement, and but for magnetic metals and some other magnets set the film's thinning and inner displacements and each slab's far face, which DFT holds as they are. r²SCAN+rVV10 in our DFT code (PAW, 480 eV, dipole correction) relaxed up to 6 Å on each side of the interface, and the same atoms of each slab alone, for up to three pairs of endings. The values are those of the pair with the highest work of separation less the cost of its two cuts, which is the potential's less what the bare slabs gain in DFT. That pair's bare substrate is then looked up in a table, made once beforehand, of the slabs that this library's calculations relaxed for the same cut of that face. The lowest in the same cell and on the same k-mesh is taken, unless one on another mesh, or in a smaller cell that tiles this one, is clearly lower. Any with more paired anions is passed over. The table's slab is run as it stands, in this cell and on this k-mesh, and here it's 0.35 J/m² lower than the search's own. So the work of separation, the substrate's bare levels and the dipole are that slab's. The field that carries the joined cell's band edges to the interface is still fitted with the search's own slab. That pair's bare film is then compared, by its shape, with a table, made once beforehand, of the substrates that this library's calculations relaxed for the same cut of its face. Here the most like of them lies clearly above the lowest in a cell that tiles this one, of those with no more paired anions. So the film is also started from that lowest slab, strained to fit, and relaxed and run in the same way as the search's. It ends 0.27 J/m² lower, so the work of separation, the film's bare levels and the dipole are that film's. The field that carries the film's band edges to the interface in the joined cell is still fitted with the search's own film. Band edges are those of the unstrained bulk crystals in HSE06, plus any spin–orbit shift, lined up by the atoms' potentials in each slab's middle, and followed to the interface along any field there. The spin–orbit shifts of GeO₂ are from r²SCAN in VASP.", "check_against_measurements": {"summary": "The valence offsets were compared with published measurements on 103 pairs, whatever face was measured, and the conduction offsets on 40, many of them derived from measured gaps. They were 0.91 and 0.93 eV off (root mean square). Half of the valence offsets were within 0.38 eV, but 19 missed by over 1 eV, and the worst by 3.9 eV. Sorted afterwards, those with a face that is said to be made neutral by a partly filled plane, or with a warning of a field, did no better than predicting no change, and those with a gap of over 6 eV were about 1.2 eV off. The work and the dipole are unchecked. About a fifth of the library was added after this comparison: most of its magnets, ordered alloys and semimetals, every crystal of over 24 atoms, and those with Pr, Nd or a noble gas.", "properties": {"valence offset": {"bar": "missed, with a mean error in a change of 0.92 eV, against a bar of 0.35 and 1.76 for predicting no change", "least_change_taken_as_resolved": "0.95 eV"}, "conduction offset": {"bar": "missed, with a mean error in a change of 0.70 eV, against a bar of 0.35 and 1.42 for predicting no change", "least_change_taken_as_resolved": "0.95 eV"}}}, "known_limit": "Our DFT code often warns that a k-mesh, which is shifted off Γ, lacks the crystal's symmetry. For 107 bulk crystals with that warning, the HSE06 gaps were within 0.1 eV of VASP's. Its effect on the slabs is untested.", "warnings": ["Nothing tests how far the two crystals would react in time, or whether this interface could be grown. Other faces, endings or oxygen contents can give very different values."], "caution": "Some of these results are doubtful; see the notes after them.", "substrate": {"formula": "SiO2", "space_group": "I-42d", "lattice_lengths_A": [4.886, 4.886, 7.298], "face": "(100)", "cells_in_the_ending": 1, "outer_planes_before_relaxing": "O, O at 0.7 Å, Si₂ at 1.2 Å, O at 1.7 Å (the cut goes through a plane of O₂, and leaves it partly filled, with O)", "on_the_relaxed_bare_face": "each element's outermost atom lies at a depth of 0.0 Å for O and 1.2 Å for Si", "hse06_gap_eV": 7.83, "r2scan_rvv10_gap_without_spin_orbit_coupling_eV": 6.53, "spin_orbit_coupling_included": false, "bare_ionisation_energy_eV": 9.83, "bare_electron_affinity_eV": 2.0}, "film": {"formula": "GeO2", "space_group": "P3_121", "lattice_lengths_A": [4.927, 4.927, 5.651], "face": "(10-11)", "cells_in_the_ending": 1, "outer_planes_before_relaxing": "O, GeO at 0.9 Å, GeO₂ at 1.3 Å, GeO at 1.8 Å", "on_the_relaxed_bare_face": "each element's outermost atom lies at a depth of 0.0 Å for O and 1.1 Å for Ge", "note": "The lattice lengths are the unstrained crystal's, and the bare levels the strained film's.", "hse06_gap_eV": 5.43, "r2scan_rvv10_gap_without_spin_orbit_coupling_eV": 4.14, "spin_orbit_coupling_included": true, "bare_ionisation_energy_eV": 9.44, "bare_electron_affinity_eV": 4.01}, "fit": "2 cells of GeO₂(10-11) on 2 of SiO₂(100), with [1-210] along [010], in 71.3 Å² and 204 atoms; the film is strained by +3.1% and −0.9% in the plane and −0.1% along its normal", "values": {"valence_offset_eV": 0.08, "conduction_offset_eV": -2.32, "work_of_separation_J_per_m2": 1.6, "shortest_distance_across_A": 1.63, "interface_dipole_eV": -0.31, "alignment": "between types I and II, as the two valence edges are nearly level"}, "standard_errors": {}, "definitions": {"valence_offset_eV": "The film's valence edge less the substrate's.", "conduction_offset_eV": "The film's conduction edge less the substrate's.", "work_of_separation_J_per_m2": "The energy to part the interface into two relaxed slabs, with the film still strained.", "shortest_distance_across_A": "The shortest distance between an atom of the substrate and one of the film.", "interface_dipole_eV": "How far joining raises the film's levels against the substrate's, from where a common vacuum level puts them."}, "search": ["the learned potential PET-MAD, with D3's dispersion, relaxed 32 placings, and has a work of separation of 3.19 J/m² for this one, against its own bare slabs", "SiO₂ ends, before relaxing and in one cell of its face, in O, O at 0.7 Å, Si₂ at 1.2 Å, O at 1.7 Å (the cut goes through a plane of O₂, and leaves it partly filled, with O)", "GeO₂ ends, before relaxing and in one cell of its face, in O, GeO at 0.9 Å, GeO₂ at 1.3 Å, GeO at 1.8 Å", "GeO₂ is chiral, and the search may have laid it in either hand"], "other_endings": [], "bonding": "shortest distance across 1.63 Å (O–Si, the film's atom first); contacts within 1.17 times their covalent radii and 0.7 Å of both atoms' shortest: O–Si 2.8 per nm² at 1.63 Å, Ge–O 2.8 per nm² at 1.71–1.73 Å", "structure": {"cell_A": [[4.886, 0.0, 0.0], [0.0, 14.596, 0.0], [0.0, 0.0, 53.76]], "symbols": "O O Si Si O O O O Si Si O O O O Si Si O O O O Si Si O O O O Si Si O O O O Si Si O O O O Si Si O O O O Si Si O O O O Si Si O O O O Si Si O O O O Si Si O O O O Si Si O O O O Si Si O O O O Si Si O O O O Si Si O O O O Si Si O O O O Ge O Ge O Ge O O O O Ge O Ge O Ge O O O O Ge O Ge O Ge O O O O Ge O Ge O Ge O O O O Ge O Ge O Ge O O O O Ge O Ge O Ge O O O O Ge O Ge O Ge O O O O Ge O Ge O Ge O O O O Ge O Ge O Ge O O O O Ge O Ge O Ge O O O O Ge O Ge O Ge O O O O Ge O Ge O Ge O O", "substrate_atoms": 96, "positions_from_the_learned_potential_A": [[4.09, 0.76, 7.02], [1.07, 2.74, 7.7], [4.72, 1.63, 8.08], [2.17, 3.28, 8.66], [3.63, 2.75, 8.81], [1.86, 4.59, 9.48], [0.54, 1.02, 9.46], [3.74, 6.36, 10.14], [2.49, 5.53, 10.69], [0.04, 7.34, 10.65], [1.29, 6.47, 11.18], [4.36, 0.91, 11.89], [2.97, 4.55, 11.88], [1.22, 2.74, 12.59], [4.89, 1.82, 13.11], [2.44, 3.65, 13.11], [3.66, 2.74, 13.64], [1.92, 4.56, 14.34], [0.53, 0.91, 14.34], [3.66, 6.39, 15.03], [2.44, 5.47, 15.56], [0.0, 0.0, 15.56], [1.22, 6.39, 16.08], [4.36, 0.91, 16.78], [2.97, 4.56, 16.78], [1.22, 2.74, 17.47], [4.89, 1.82, 18.0], [2.44, 3.65, 18.0], [3.66, 2.74, 18.53], [1.92, 4.56, 19.22], [0.53, 0.91, 19.22], [3.66, 6.39, 19.91], [2.44, 5.47, 20.44], [0.0, 0.0, 20.44], [1.24, 6.42, 20.94], [4.67, 0.87, 21.77], [2.71, 4.52, 21.7], [0.52, 3.21, 22.84], [4.44, 1.9, 22.97], [2.1, 3.6, 22.88], [2.87, 2.21, 22.78], [2.6, 4.3, 24.24], [4.58, 1.28, 24.46], [4.86, 5.92, 24.49], [3.35, 5.52, 24.97], [3.91, 0.08, 25.32], [2.45, 6.84, 24.72], [3.49, 5.1, 26.49], [4.09, 8.05, 7.02], [1.07, 10.04, 7.7], [4.72, 8.93, 8.08], [2.17, 10.58, 8.66], [3.63, 10.05, 8.81], [1.86, 11.89, 9.48], [0.54, 8.31, 9.46], [3.74, 13.66, 10.14], [2.49, 12.82, 10.69], [0.04, 0.05, 10.65], [1.29, 13.77, 11.18], [4.36, 8.21, 11.89], [2.97, 11.85, 11.88], [1.22, 10.03, 12.59], [4.89, 9.12, 13.11], [2.44, 10.95, 13.11], [3.66, 10.03, 13.64], [1.92, 11.86, 14.34], [0.53, 8.21, 14.34], [3.66, 13.68, 15.03], [2.44, 12.77, 15.56], [0.0, 7.3, 15.56], [1.22, 13.68, 16.08], [4.36, 8.21, 16.78], [2.97, 11.86, 16.78], [1.22, 10.03, 17.47], [4.89, 9.12, 18.0], [2.44, 10.95, 18.0], [3.66, 10.03, 18.53], [1.92, 11.86, 19.22], [0.53, 8.21, 19.22], [3.66, 13.68, 19.91], [2.44, 12.77, 20.44], [0.0, 7.3, 20.44], [1.2, 13.64, 20.94], [4.36, 8.13, 21.73], [3.0, 11.82, 21.61], [1.17, 10.0, 22.25], [4.84, 9.15, 22.9], [2.38, 10.93, 22.79], [3.59, 10.04, 23.37], [1.75, 11.89, 23.89], [0.48, 8.47, 24.27], [2.42, 14.31, 24.79], [1.51, 12.98, 25.03], [0.9, 7.13, 25.06], [4.84, 13.37, 25.07], [1.93, 12.3, 26.42], [1.47, 0.18, 46.74], [4.49, 12.58, 45.98], [4.02, 2.14, 44.63], [2.38, 10.75, 45.4], [0.62, 14.0, 45.56], [4.79, 9.75, 44.89], [3.99, 11.31, 44.97], [4.38, 0.49, 44.56], [1.47, 13.32, 44.11], [3.95, 11.76, 43.26], [1.89, 9.78, 42.66], [1.28, 13.87, 42.49], [2.11, 0.82, 42.19], [2.86, 11.25, 42.04], [4.59, 14.19, 41.82], [3.72, 1.07, 41.62], [1.81, 12.52, 41.5], [3.83, 10.76, 40.69], [3.83, 1.58, 39.97], [1.8, 14.44, 39.16], [3.66, 11.23, 39.01], [4.45, 12.76, 38.71], [2.78, 1.2, 38.63], [2.0, 11.54, 38.55], [1.21, 13.07, 38.24], [4.25, 9.86, 38.09], [3.83, 0.82, 37.29], [1.39, 13.53, 36.56], [4.24, 11.79, 35.76], [3.66, 1.28, 35.61], [2.0, 10.11, 35.31], [0.33, 13.15, 35.23], [2.0, 1.59, 35.15], [3.66, 10.42, 34.84], [4.25, 14.51, 34.69], [1.39, 12.76, 33.89], [3.83, 10.88, 33.16], [4.22, 1.78, 32.33], [1.26, 13.2, 32.2], [2.05, 0.12, 31.85], [2.87, 10.48, 31.76], [4.5, 13.49, 31.68], [3.69, 0.42, 31.36], [1.88, 11.85, 31.29], [4.07, 10.16, 30.52], [3.86, 0.87, 29.68], [1.84, 13.81, 28.77], [3.81, 10.54, 28.84], [4.56, 12.03, 28.3], [2.83, 0.59, 28.3], [2.1, 10.83, 28.7], [1.39, 12.29, 28.06], [1.77, 1.92, 27.88], [3.87, 0.39, 26.91], [3.91, 7.48, 46.74], [2.05, 5.29, 45.98], [1.57, 9.44, 44.63], [4.82, 3.45, 45.4], [3.06, 6.7, 45.56], [2.35, 2.45, 44.89], [1.54, 4.01, 44.97], [1.94, 7.78, 44.56], [3.92, 6.02, 44.11], [1.51, 4.47, 43.26], [4.33, 2.48, 42.66], [3.72, 6.57, 42.49], [4.55, 8.11, 42.19], [0.42, 3.96, 42.04], [2.14, 6.89, 41.82], [1.28, 8.37, 41.62], [4.25, 5.22, 41.5], [1.39, 3.47, 40.69], [1.39, 8.88, 39.97], [4.24, 7.14, 39.16], [1.21, 3.93, 39.01], [2.0, 5.46, 38.71], [0.33, 8.5, 38.63], [4.45, 4.24, 38.55], [3.66, 5.77, 38.24], [1.81, 2.57, 38.09], [1.39, 8.11, 37.29], [3.83, 6.23, 36.56], [1.8, 4.49, 35.76], [1.21, 8.58, 35.61], [4.45, 2.81, 35.31], [2.78, 5.85, 35.23], [4.45, 8.89, 35.15], [1.21, 3.12, 34.84], [1.81, 7.21, 34.69], [3.83, 5.46, 33.89], [1.39, 3.58, 33.16], [1.89, 9.07, 32.09], [3.73, 5.92, 32.19], [4.55, 7.42, 31.81], [0.33, 3.13, 31.85], [2.09, 6.2, 31.66], [1.29, 7.69, 31.22], [4.29, 4.52, 31.31], [1.37, 2.64, 30.54], [1.39, 7.99, 29.49], [4.07, 6.44, 28.9], [1.12, 3.17, 28.9], [1.84, 4.74, 28.68], [0.2, 7.7, 28.23], [4.32, 3.46, 28.54], [3.5, 4.96, 28.19], [4.24, 9.18, 27.85], [0.82, 7.24, 26.68]], "relaxed_positions_A": [[4.09, 0.76, 7.02], [1.07, 2.74, 7.7], [4.72, 1.63, 8.08], [2.17, 3.28, 8.66], [3.63, 2.75, 8.81], [1.86, 4.59, 9.48], [0.54, 1.02, 9.46], [3.74, 6.36, 10.14], [2.49, 5.53, 10.69], [0.04, 7.34, 10.65], [1.29, 6.47, 11.18], [4.36, 0.91, 11.89], [2.97, 4.55, 11.88], [1.22, 2.74, 12.59], [4.89, 1.82, 13.11], [2.44, 3.65, 13.11], [3.66, 2.74, 13.64], [1.92, 4.56, 14.34], [0.53, 0.91, 14.34], [3.66, 6.39, 15.03], [2.44, 5.47, 15.56], [0.0, 0.0, 15.56], [1.22, 6.39, 16.08], [4.36, 0.91, 16.78], [2.97, 4.56, 16.78], [1.22, 2.74, 17.47], [4.89, 1.82, 18.0], [2.44, 3.65, 18.0], [3.66, 2.74, 18.53], [1.92, 4.56, 19.22], [0.53, 0.91, 19.22], [3.66, 6.39, 19.91], [2.44, 5.47, 20.44], [0.0, 0.0, 20.44], [1.24, 6.42, 20.94], [4.66, 0.87, 21.77], [2.72, 4.52, 21.7], [0.52, 3.21, 22.85], [4.44, 1.9, 22.97], [2.1, 3.61, 22.89], [2.87, 2.21, 22.79], [2.6, 4.3, 24.25], [4.58, 1.28, 24.46], [4.86, 5.91, 24.49], [3.35, 5.53, 24.96], [3.91, 0.07, 25.32], [2.45, 6.85, 24.71], [3.46, 5.13, 26.5], [4.09, 8.05, 7.02], [1.07, 10.04, 7.7], [4.72, 8.93, 8.08], [2.17, 10.58, 8.66], [3.63, 10.05, 8.81], [1.86, 11.89, 9.48], [0.54, 8.31, 9.46], [3.74, 13.66, 10.14], [2.49, 12.82, 10.69], [0.04, 0.05, 10.65], [1.29, 13.77, 11.18], [4.36, 8.21, 11.89], [2.97, 11.85, 11.88], [1.22, 10.03, 12.59], [4.89, 9.12, 13.11], [2.44, 10.95, 13.11], [3.66, 10.03, 13.64], [1.92, 11.86, 14.34], [0.53, 8.21, 14.34], [3.66, 13.68, 15.03], [2.44, 12.77, 15.56], [0.0, 7.3, 15.56], [1.22, 13.68, 16.08], [4.36, 8.21, 16.78], [2.97, 11.86, 16.78], [1.22, 10.03, 17.47], [4.89, 9.12, 18.0], [2.44, 10.95, 18.0], [3.66, 10.03, 18.53], [1.92, 11.86, 19.22], [0.53, 8.21, 19.22], [3.66, 13.68, 19.91], [2.44, 12.77, 20.44], [0.0, 7.3, 20.44], [1.2, 13.64, 20.94], [4.36, 8.12, 21.74], [3.0, 11.83, 21.61], [1.17, 10.0, 22.25], [4.84, 9.14, 22.9], [2.38, 10.92, 22.79], [3.59, 10.04, 23.37], [1.76, 11.88, 23.91], [0.47, 8.47, 24.27], [2.42, 14.31, 24.79], [1.52, 12.98, 25.03], [0.9, 7.13, 25.05], [4.84, 13.37, 25.07], [1.94, 12.31, 26.43], [1.47, 0.18, 46.71], [4.5, 12.58, 45.95], [4.02, 2.14, 44.6], [2.39, 10.75, 45.37], [0.62, 14.0, 45.53], [4.8, 9.75, 44.86], [3.99, 11.31, 44.95], [4.39, 0.49, 44.53], [1.48, 13.32, 44.08], [3.96, 11.76, 43.24], [1.9, 9.78, 42.63], [1.29, 13.87, 42.47], [2.11, 0.82, 42.16], [2.86, 11.25, 42.01], [4.59, 14.19, 41.79], [3.73, 1.07, 41.59], [1.81, 12.52, 41.47], [3.83, 10.77, 40.67], [3.84, 1.58, 39.94], [1.8, 14.44, 39.13], [3.66, 11.23, 38.99], [4.45, 12.76, 38.68], [2.78, 1.2, 38.6], [2.01, 11.54, 38.52], [1.22, 13.07, 38.22], [4.25, 9.86, 38.07], [3.83, 0.82, 37.26], [1.39, 13.53, 36.53], [4.24, 11.79, 35.73], [3.66, 1.28, 35.58], [2.01, 10.11, 35.28], [0.34, 13.15, 35.2], [2.01, 1.59, 35.12], [3.66, 10.42, 34.81], [4.25, 14.51, 34.66], [1.39, 12.76, 33.86], [3.84, 10.88, 33.13], [4.21, 1.78, 32.32], [1.25, 13.2, 32.17], [2.04, 0.13, 31.85], [2.87, 10.48, 31.74], [4.5, 13.49, 31.66], [3.69, 0.42, 31.35], [1.88, 11.85, 31.27], [4.07, 10.15, 30.51], [3.87, 0.88, 29.67], [1.84, 13.82, 28.79], [3.81, 10.54, 28.83], [4.57, 12.04, 28.31], [2.84, 0.59, 28.29], [2.09, 10.82, 28.69], [1.39, 12.29, 28.07], [1.78, 1.92, 27.86], [3.88, 0.38, 26.91], [3.92, 7.48, 46.71], [2.05, 5.29, 45.95], [1.58, 9.44, 44.6], [4.83, 3.45, 45.37], [3.06, 6.7, 45.53], [2.36, 2.45, 44.86], [1.55, 4.01, 44.95], [1.95, 7.78, 44.53], [3.92, 6.02, 44.08], [1.51, 4.47, 43.24], [4.34, 2.48, 42.63], [3.73, 6.57, 42.47], [4.56, 8.11, 42.16], [0.42, 3.96, 42.01], [2.15, 6.89, 41.79], [1.29, 8.37, 41.59], [4.25, 5.22, 41.47], [1.39, 3.47, 40.67], [1.39, 8.88, 39.94], [4.24, 7.14, 39.13], [1.22, 3.93, 38.99], [2.01, 5.46, 38.68], [0.34, 8.5, 38.6], [4.45, 4.24, 38.52], [3.66, 5.77, 38.22], [1.81, 2.57, 38.07], [1.39, 8.11, 37.26], [3.84, 6.23, 36.53], [1.8, 4.49, 35.73], [1.22, 8.58, 35.58], [4.45, 2.81, 35.28], [2.78, 5.85, 35.2], [4.45, 8.89, 35.12], [1.22, 3.12, 34.81], [1.81, 7.21, 34.66], [3.83, 5.46, 33.86], [1.39, 3.58, 33.13], [1.88, 9.08, 32.09], [3.72, 5.92, 32.17], [4.54, 7.42, 31.8], [0.33, 3.13, 31.83], [2.08, 6.2, 31.65], [1.28, 7.69, 31.21], [4.29, 4.52, 31.28], [1.36, 2.63, 30.53], [1.4, 8.0, 29.48], [4.08, 6.44, 28.91], [1.12, 3.16, 28.89], [1.86, 4.74, 28.71], [0.21, 7.7, 28.23], [4.33, 3.45, 28.51], [3.51, 4.96, 28.2], [4.23, 9.17, 27.84], [0.84, 7.23, 26.68]], "largest_force_eV_per_A": 0.056}, "notes_on_the_results": {"warnings": ["Alone, the slab of SiO₂ has states deep in its gap, as a face that isn't fully reconstructed does. Its bare levels, the dipole and the work may therefore be far from a real surface's, and so may the line-up where the crystals hardly bond.", "Alone, the slab of GeO₂ has states deep in its gap, as a face that isn't fully reconstructed does. Its bare levels, the dipole and the work may therefore be far from a real surface's, and so may the line-up where the crystals hardly bond.", "The joined cell has rearranged, moving an atom of O in SiO₂ by 1.7 Å, and another search could end elsewhere.", "Alone, the slab of SiO₂ has rearranged, moving an atom of O by 2.2 Å. Its bare levels are that slab's, and the work is measured against it.", "Alone, the slab of GeO₂ has rearranged, moving an atom of O by 2.0 Å. Its bare levels are that slab's, and the work is measured against it.", "The joined cell is the search's own, and wasn't started again from the lower bare slabs, so it may not be the lowest. A lower one would have a higher work, and could have another line-up and dipole.", "The comparison with measurements had each search's own bare slabs and joined cell, so it doesn't test a work that is found this way."]}, "run_times": ["structure search with the learned potential PET-MAD and D3 (204 atoms): 1,033 s on 16 vCPUs (AMD EPYC).", "r²SCAN+rVV10 potentials and edges of a bulk crystal in our DFT code, 2 runs (6 to 9 atoms): 4 to 6 s each on 16 vCPUs (AMD EPYC).", "HSE06 band edges of a bulk crystal in our DFT code, 2 runs (6 to 9 atoms): 8 to 9 s each on 16 vCPUs (AMD EPYC).", "r²SCAN+rVV10 relaxation of a slab in our DFT code, 3 runs (96 to 204 atoms): 237 to 379 s each on 16 vCPUs (AMD EPYC, Intel Xeon).", "r²SCAN+rVV10 single point of a slab in our DFT code, 3 runs (96 to 204 atoms): 39 to 256 s each on 16 vCPUs (Intel Xeon).", "r²SCAN+rVV10 single point of the table's slab in our DFT code (96 atoms): 83 s on 16 vCPUs (Intel Xeon).", "r²SCAN+rVV10 relaxation of the film that starts from the table's slab in our DFT code (108 atoms): 206 s on 16 vCPUs (Intel Xeon).", "r²SCAN+rVV10 single point of the film that starts from the table's slab in our DFT code (108 atoms): 97 s on 16 vCPUs (Intel Xeon).", "HSE06 band edges of SiO₂, at listed points and over the zone, in our DFT code (6 atoms): 9 s on 16 vCPUs (AMD EPYC).", "HSE06 band edges of GeO₂, at listed points and over the zone, in our DFT code (9 atoms): 12 s on 16 vCPUs (Intel Xeon)."]}